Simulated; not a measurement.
{"series": "Wet etching by OH⁻, with 3 further water molecules: Ge–H, with H or GeH₃ on the centre", "what_changes": "the number of GeH₃ groups on the centre", "about": "These values are gathered from the members' own records, and the series may have further members that aren't given here. A pair of members is compared in the methods that have both. The methods disagree on it if two put it in opposite orders, each by more than any stated margin, and it's otherwise too close to tell if one is within that margin. Signs are counted likewise. A percentage is null where the mean size is within the margin. Agreement between methods doesn't show that they're right.", "quantities": [{"quantity": "the free-energy barrier at 25 °C, in kJ/mol, as the largest rise from the separate reactants, their complex or an intermediate", "methods_and_checks": ["Each cluster is a free molecule, whose name gives the bond that breaks after a dash, or as atoms 1 and 2 of its SMILES, and one step's rate isn't a film's etch rate. The functionals' values are def2-TZVPD single points by PySCF 2.15.1, in SMD water unless another continuum is named, on B3LYP-D4's structures, which a learned potential proposed, and with B3LYP-D4's vibrations. Any CCSD(T) is Psi4 1.11's DLPNO, with MP2's correction to the basis limit and ωB97M-V's solvation. The separate reactants are the cluster alone, and the etchant with its waters, each at 1 mol/L but for water, which is pure. Every method's barrier is along the path whose top is the lowest found by ωB97M-V, though it may start from a minimum beside that path, and every method's highest free energy is on that same path, which needn't be the lowest by the other methods. These calculations missed their check against measurements. ωB97M-V's barriers are 13 kJ/mol (17%) off on average for molecules in water, and order 49 of 53 clearly different pairs rightly, but its differences are about as far off as the measured ones are large. Against films' etch rates it's 27 kJ/mol (30%) off for Si, Ge and their compounds, and 44 (54%) too low for metals' oxides. It orders only 24 of 35 clear pairs of films rightly, and wrongly makes nitride faster than silica in dilute HF, and Ge slower than Si in H₂O₂.", "Water's own path also runs in such a bath, so a barrier above water's doesn't mean that this etchant slows the step."], "members": [{"member": "GeH₃–H", "note": "Associative. Its record lists a doubt.", "ωB97M-V": 117.3, "PBE0-D3(BJ)": 119.1, "r²SCAN-D4": 116.5, "LC-ωPBE-D3(BJ)": 124.5, "CCSD(T)": 128.8, "ωB97M-V in C-PCM": 116.2}, {"member": "GeH₂(GeH₃)–H", "note": "Direct. Its record lists a doubt.", "ωB97M-V": 124.3, "PBE0-D3(BJ)": 130.5, "r²SCAN-D4": 126.9, "LC-ωPBE-D3(BJ)": 132.3, "CCSD(T)": 138.6, "ωB97M-V in C-PCM": 121.9}, {"member": "GeH(GeH₃)₂–H", "note": "Direct. Its record lists a doubt.", "ωB97M-V": 121.4, "PBE0-D3(BJ)": 125.1, "r²SCAN-D4": 124.5, "LC-ωPBE-D3(BJ)": 126.7, "CCSD(T)": 135.6, "ωB97M-V in C-PCM": 134.0}, {"member": "Ge(GeH₃)₃–H", "note": "Direct. Its record lists a doubt.", "ωB97M-V": 128.1, "PBE0-D3(BJ)": 130.8, "r²SCAN-D4": 126.8, "LC-ωPBE-D3(BJ)": 136.2, "ωB97M-V in C-PCM": 136.8}], "agreement": {"margin": 4.0, "all methods": {"on_each_member's_sign": {"agree": 4, "disagree": 0}, "on_each_pair's_order": {"agree": 2, "disagree": 1, "too_close_to_tell": 3}}, "PBE0-D3(BJ) against ωB97M-V": {"on_each_member's_sign": {"agree": 4, "disagree": 0}, "on_each_pair's_order": {"agree": 4, "disagree": 0, "too_close_to_tell": 2}, "mean_difference": 3.6, "mean_absolute_difference_as_percent_of_the_mean_size": 2.9, "mean_absolute_difference_in_changes_between_members_as_percent_of_their_mean_size": 40.2}, "r²SCAN-D4 against ωB97M-V": {"on_each_member's_sign": {"agree": 4, "disagree": 0}, "on_each_pair's_order": {"agree": 3, "disagree": 0, "too_close_to_tell": 3}, "mean_difference": 0.9, "mean_absolute_difference_as_percent_of_the_mean_size": 1.6, "mean_absolute_difference_in_changes_between_members_as_percent_of_their_mean_size": 47.0}, "LC-ωPBE-D3(BJ) against ωB97M-V": {"on_each_member's_sign": {"agree": 4, "disagree": 0}, "on_each_pair's_order": {"agree": 3, "disagree": 0, "too_close_to_tell": 3}, "mean_difference": 7.15, "mean_absolute_difference_as_percent_of_the_mean_size": 5.8, "mean_absolute_difference_in_changes_between_members_as_percent_of_their_mean_size": 26.1}, "ωB97M-V in C-PCM against ωB97M-V": {"on_each_member's_sign": {"agree": 4, "disagree": 0}, "on_each_pair's_order": {"agree": 3, "disagree": 0, "too_close_to_tell": 3}, "mean_difference": 4.45, "mean_absolute_difference_as_percent_of_the_mean_size": 5.0, "mean_absolute_difference_in_changes_between_members_as_percent_of_their_mean_size": 155.2}, "CCSD(T) against ωB97M-V": {"on_each_member's_sign": {"agree": 3, "disagree": 0}, "on_each_pair's_order": {"agree": 2, "disagree": 0, "too_close_to_tell": 1}, "mean_difference": 13.3, "mean_absolute_difference_as_percent_of_the_mean_size": 11.0, "mean_absolute_difference_in_changes_between_members_as_percent_of_their_mean_size": 40.0}}}, {"quantity": "the path's highest free energy above the separate reactants at 25 °C, in kJ/mol", "methods_and_checks": ["Each cluster is a free molecule, whose name gives the bond that breaks after a dash, or as atoms 1 and 2 of its SMILES, and one step's rate isn't a film's etch rate. The functionals' values are def2-TZVPD single points by PySCF 2.15.1, in SMD water unless another continuum is named, on B3LYP-D4's structures, which a learned potential proposed, and with B3LYP-D4's vibrations. Any CCSD(T) is Psi4 1.11's DLPNO, with MP2's correction to the basis limit and ωB97M-V's solvation. The separate reactants are the cluster alone, and the etchant with its waters, each at 1 mol/L but for water, which is pure. Every method's barrier is along the path whose top is the lowest found by ωB97M-V, though it may start from a minimum beside that path, and every method's highest free energy is on that same path, which needn't be the lowest by the other methods. These calculations missed their check against measurements. ωB97M-V's barriers are 13 kJ/mol (17%) off on average for molecules in water, and order 49 of 53 clearly different pairs rightly, but its differences are about as far off as the measured ones are large. Against films' etch rates it's 27 kJ/mol (30%) off for Si, Ge and their compounds, and 44 (54%) too low for metals' oxides. It orders only 24 of 35 clear pairs of films rightly, and wrongly makes nitride faster than silica in dilute HF, and Ge slower than Si in H₂O₂.", "Water's own path also runs in such a bath, so a barrier above water's doesn't mean that this etchant slows the step."], "members": [{"member": "GeH₃–H", "ωB97M-V": 117.3, "PBE0-D3(BJ)": 119.1, "r²SCAN-D4": 116.5, "LC-ωPBE-D3(BJ)": 124.5, "CCSD(T)": 128.8, "ωB97M-V in C-PCM": 116.2}, {"member": "GeH₂(GeH₃)–H", "ωB97M-V": 124.3, "PBE0-D3(BJ)": 130.5, "r²SCAN-D4": 126.9, "LC-ωPBE-D3(BJ)": 132.3, "CCSD(T)": 138.6, "ωB97M-V in C-PCM": 121.9}, {"member": "GeH(GeH₃)₂–H", "ωB97M-V": 121.4, "PBE0-D3(BJ)": 125.1, "r²SCAN-D4": 124.5, "LC-ωPBE-D3(BJ)": 126.7, "CCSD(T)": 135.6, "ωB97M-V in C-PCM": 134.0}, {"member": "Ge(GeH₃)₃–H", "ωB97M-V": 128.1, "PBE0-D3(BJ)": 130.8, "r²SCAN-D4": 126.8, "LC-ωPBE-D3(BJ)": 136.2, "ωB97M-V in C-PCM": 136.8}], "agreement": {"margin": 4.0, "all methods": {"on_each_member's_sign": {"agree": 4, "disagree": 0}, "on_each_pair's_order": {"agree": 2, "disagree": 1, "too_close_to_tell": 3}}, "PBE0-D3(BJ) against ωB97M-V": {"on_each_member's_sign": {"agree": 4, "disagree": 0}, "on_each_pair's_order": {"agree": 4, "disagree": 0, "too_close_to_tell": 2}, "mean_difference": 3.6, "mean_absolute_difference_as_percent_of_the_mean_size": 2.9, "mean_absolute_difference_in_changes_between_members_as_percent_of_their_mean_size": 40.2}, "r²SCAN-D4 against ωB97M-V": {"on_each_member's_sign": {"agree": 4, "disagree": 0}, "on_each_pair's_order": {"agree": 3, "disagree": 0, "too_close_to_tell": 3}, "mean_difference": 0.9, "mean_absolute_difference_as_percent_of_the_mean_size": 1.6, "mean_absolute_difference_in_changes_between_members_as_percent_of_their_mean_size": 47.0}, "LC-ωPBE-D3(BJ) against ωB97M-V": {"on_each_member's_sign": {"agree": 4, "disagree": 0}, "on_each_pair's_order": {"agree": 3, "disagree": 0, "too_close_to_tell": 3}, "mean_difference": 7.15, "mean_absolute_difference_as_percent_of_the_mean_size": 5.8, "mean_absolute_difference_in_changes_between_members_as_percent_of_their_mean_size": 26.1}, "ωB97M-V in C-PCM against ωB97M-V": {"on_each_member's_sign": {"agree": 4, "disagree": 0}, "on_each_pair's_order": {"agree": 3, "disagree": 0, "too_close_to_tell": 3}, "mean_difference": 4.45, "mean_absolute_difference_as_percent_of_the_mean_size": 5.0, "mean_absolute_difference_in_changes_between_members_as_percent_of_their_mean_size": 155.2}, "CCSD(T) against ωB97M-V": {"on_each_member's_sign": {"agree": 3, "disagree": 0}, "on_each_pair's_order": {"agree": 2, "disagree": 0, "too_close_to_tell": 1}, "mean_difference": 13.3, "mean_absolute_difference_as_percent_of_the_mean_size": 11.0, "mean_absolute_difference_in_changes_between_members_as_percent_of_their_mean_size": 40.0}}}]}